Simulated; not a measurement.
{"formula": "Sr4Ca", "space_group": "R-3m", "property": "relaxed structure and formation energy", "method": {"name": "r²SCAN", "program": "dft", "known_error": "On alloys and other crystals with few anions or none in our tests, it missed measured formation enthalpies by 0.05 eV per atom and volumes by 1.5% on average. Its competing phases and elements may have used any of our builds. Put on one zero, their energies agreed within 0.13 meV per atom in nine of ten, but about one magnetic run in fifty ended in another state."}, "notes": ["A learned potential took the relaxation's first steps, and DFT finished it. No distortion of lower symmetry was looked for, except any that an order of spins or orbitals brings, so the crystal may be unstable against one.", "The hull is built from a list of measured and predicted phases of these elements, in the same method. Most of those were relaxed by a learned potential and then loosely by DFT, which in a few left the potential's cell as it was.", "The states at the Fermi level are averaged over about 0.1 eV.", "A label such as Sr1 counts that element's sites, in the structure's order.", "The formation energy is relative to fcc Sr (ferromagnetic in r²SCAN, unlike the real metal; the moments lower that metal by about 8 meV per Sr atom) and fcc Ca.", "Our list of phases has no other structure of this formula, so none was compared."], "caution": "Some of these results are doubtful; see the notes after them.", "structure": {"cell": {"a": 4.242, "c": 52.139}, "sites": [["Sr", "6c", 0, 0, 0.201], ["Sr", "6c", 0, 0, 0.3973], ["Ca", "3a", 0, 0, 0]], "relaxed_in": "r²SCAN", "before_relaxation": {"source": "a guess, made by putting other elements into another crystal's structure, and relaxing or resizing it with learned potentials", "space_group": "R-3m", "cell": {"a": 4.244, "c": 51.862}, "sites": [["Sr", "6c", 0, 0, 0.2007], ["Sr", "6c", 0, 0, 0.3978], ["Ca", "3a", 0, 0, 0]]}}, "values": {"formation_energy_eV_per_atom": 0.005, "energy_above_hull_meV_per_atom": 11, "cohesive_energy_eV_per_atom": 1.85, "band_gap_eV": 0.0, "states_at_fermi_level_per_eV_per_atom": 0.83, "unenhanced_sommerfeld_coefficient_mJ_per_K2_per_mol_of_atoms": 1.95, "density_g_per_cm3": 2.39, "volume_Å3_per_atom": 54.17, "magnetic_order": "ferromagnetic", "kind_of_order_is_decided_in_this_method": false, "net_moment_μB_per_formula_unit": 0.66, "dimensions_of_bonding": 3, "is_polar": false, "nearest_neighbours_Å": {"Sr–Ca": 4.14, "Sr–Sr": 4.24}, "neighbours": {"Sr1": "12 Sr (6 at 4.24, 3 at 4.33 and 3 at 4.34 Å) [cuboctahedron]", "Sr2": "3 Ca at 4.14 Å and 9 Sr (6 at 4.24 and 3 at 4.33 Å) [cuboctahedron]", "Ca": "6 Sr at 4.14 Å and 6 Ca at 4.24 Å [cuboctahedron]"}, "lowest_mixture_of_other_formulas": [{"formula": "Sr2Ca", "space_group": "P-3m1", "share_of_atoms": 0.6, "formation_energy_eV_per_atom": -0.01, "structure_is_from": "our own calculations"}, {"formula": "Sr", "share_of_atoms": 0.4}], "energy_above_that_mixture_meV_per_atom": 11}, "notes_on_the_results": {"notes": ["The relaxed crystal is itself among the listed phases, one built by analogy with a form of BaSr₄.", "The magnetic order is undecided, since no order with opposed spins was tried. DFT often gives a metal weak moments that the real one lacks, so this one's may not be real."]}, "run_times": {"relaxation_and_ground_state": ["The learned potential PET-MAD, first guess at the structure, which DFT may not use (5 atoms): 14 s on 4 vCPUs (AMD EPYC).", "r²SCAN single point, 4 runs (5 atoms): from 6 s (169 k-points, light settings) to 43 s (169 k-points, spin-polarised, light settings) on 4 vCPUs (Intel Xeon), summing to 94 s.", "r²SCAN relaxation, 3 runs (5 atoms): from 10 s (361 k-points, 4 steps) to 35 s (361 k-points, spin-polarised, 3 steps) on 16 vCPUs (Intel Xeon), summing to 73 s.", "r²SCAN relaxation (5 atoms, 169 k-points, 4 steps): 15 s on 4 vCPUs (Intel Xeon).", "r²SCAN single point with band energies (5 atoms, 361 k-points, bands at 111 k-points, spin-polarised): 33 s on 16 vCPUs (Intel Xeon).", "Together these used 36 vCPU-minutes."]}}